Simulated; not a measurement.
{"property": "energy of slip along a plane", "host": "TaC", "host_structure": "rock-salt", "slip": "slip by 1/2[1 -1 0] on (1 1 0)", "condition": "−3% of normal strain", "series": ["The slip by 1/2[1 -1 0] on (1 1 0) in rock-salt TaC, by normal strain"], "definition": "It's the generalised stacking-fault energy: the excess over the perfect crystal, for each unit of area, as the crystal above a plane slips on that below. Its highest value is the unstable fault energy, and isn't a dislocation's Peierls barrier. On the straight path the atoms and the cell relax only along the normal. Its second half mirrors its first. No atom relaxes along the vector, and the plane keeps its smallest cell, so a lower route may exist. The strain lies along the normal, with the plane's lattice held. Every functional's energy is at r²SCAN's constant normal stress, and counts the work done against that, which is most of the strain's effect, so their agreement on it says little.", "method": "r²SCAN, with plane waves and PAW, in a leaning periodic cell of 28 atoms with no vacuum, and one slip plane in its 21 Å. The learned potential PET-MAD mapped 121 shifts, up to 1.1 Å to either side of the straight path, in the unstrained neutral crystal. It found no route over 4% lower, and r²SCAN's top fell by under 2% when it was shaken and freed sideways. The plane waves faded out smoothly about a cutoff of 390 eV, with Gaussian smearing of 0.2 eV, and energies are taken to zero width. It was relaxed on 10×8×2 (generalised) k-points, and its energy is on 18×13×2 (generalised). The DFT code's search for lower electronic states ran on each final structure, and included magnetic ones. PBEsol, RPBE and LDA repeated the highest points as single points on r²SCAN's structures, at 390, 390 and 390 eV. The structures were scaled by 0.995 for PBEsol, 1.008 for RPBE and 0.989 for LDA, which brings the pure host to that functional's own volume. There is no spin–orbit coupling, and no vibration or temperature. Neighbours are listed out to 2.72 Å, or to 1.22 times the nearest one's distance if that is more.", "known_errors": "The energy of slip hasn't been checked against measurements. Cells half as long again moved six curves' tops by 0.3% on average. A search on a wider grid, with about four times the points, found no lower unbroken path for any of 20 curves drawn at random. The effect of strain or of carriers hasn't been checked against measurements.", "geometry_r2SCAN": {"vector_in_the_printed_cells_ang": [3.155, 0.0, 0.0], "its_length_ang": 3.155, "gap_between_the_atomic_planes_ang": 1.53}, "straight_path": {"highest_energy_mJ_per_m2": {"r2SCAN": 2460, "PBEsol": 2702, "RPBE": 2366, "LDA": 2757}, "agreement": "The methods agree on the sign. They span 391, or 15% of their mean size.", "its_share_of_the_vector": 0.5, "steepest_slope_r2SCAN_GPa": 34.8, "curve_r2SCAN": {"share_of_the_vector": [0.083, 0.167, 0.25, 0.333, 0.417, 0.5], "energy_mJ_per_m2": [512, 1394, 2003, 2305, 2428, 2460], "restoring_stress_GPa": [32.99, 29.74, 16.72, 7.56, 2.64, 0.0], "expansion_along_the_normal_ang": [0.05, 0.16, 0.26, 0.34, 0.38, 0.4], "shortest_distance_across_the_plane_ang": ["Ta–C 2.08", "C–Ta 2.06", "C–Ta 2.06", "C–Ta 2.07", "C–Ta 2.07", "Ta–C 2.07"]}, "at_the_highest_point_r2SCAN": {"on_the_coarser_mesh_mJ_per_m2": 2442, "nearest_inequivalent_atoms": [{"element": "C", "height_ang": -2.47, "neighbours_ang": "2 Ta at 2.119, 2 Ta at 2.221, 2 Ta at 2.231", "bader_charge_e": -2.01}, {"element": "Ta", "height_ang": -1.06, "neighbours_ang": "1 C at 2.071, 2 C at 2.119, 2 C at 2.231", "bader_charge_e": 1.87}, {"element": "C", "height_ang": 1.01, "neighbours_ang": "1 Ta at 2.071, 2 Ta at 2.152, 2 Ta at 2.231", "bader_charge_e": -1.87}, {"element": "Ta", "height_ang": 1.04, "neighbours_ang": "1 C at 2.071, 2 C at 2.119, 2 C at 2.231", "bader_charge_e": 1.87}, {"element": "C", "height_ang": 2.45, "neighbours_ang": "2 Ta at 2.119, 2 Ta at 2.221, 2 Ta at 2.231", "bader_charge_e": -2.01}, {"element": "Ta", "height_ang": 2.48, "neighbours_ang": "2 C at 2.152, 2 C at 2.207, 2 C at 2.231", "bader_charge_e": 2.02}], "cell_ang": [[3.155, 0.0, 0.0], [0.0, 4.462, 0.0], [-1.578, 0.0, 21.821]], "atoms_ang": ["Ta 1.578 2.231 0.808", "C 1.578 0.000 0.812", "Ta 0.000 0.000 2.344", "C 0.000 2.231 2.344", "Ta 1.578 2.231 3.871", "C 1.578 0.000 3.870", "Ta 0.000 0.000 5.396", "C 0.000 2.231 5.404", "Ta 1.578 2.231 6.933", "C 1.578 0.000 6.926", "Ta 0.000 0.000 8.470", "C 0.000 2.231 8.496", "Ta 1.578 2.231 9.910", "C 1.578 0.000 9.933", "Ta 1.578 0.000 12.004", "C 1.578 2.231 11.981", "Ta 0.000 2.231 13.445", "C 0.000 0.000 13.419", "Ta 1.578 0.000 14.982", "C 1.578 2.231 14.988", "Ta 0.000 2.231 16.518", "C 0.000 0.000 16.510", "Ta 1.578 0.000 18.044", "C 1.578 2.231 18.045", "Ta 0.000 2.231 19.571", "C 0.000 0.000 19.570", "Ta 1.578 0.000 21.107", "C 1.578 2.231 21.102"]}}, "perfect_crystal_r2SCAN": {"space_group": "Fm-3m (225)", "unstrained_cell_to_which_the_indices_refer": {"a_ang": 4.462, "b_ang": 4.462, "c_ang": 4.462, "alpha": 90.0, "beta": 90.0, "gamma": 90.0}, "bulk_modulus_at_fixed_shape_and_sites_GPa": 336, "stress_xx_yy_zz_GPa_tension_positive": [-8.4, -3.8, -21.0], "atoms": [{"element": "Ta", "neighbours_ang": "4 C at 2.198, 2 C at 2.231", "bader_charge_e": 2.0}, {"element": "C", "neighbours_ang": "4 Ta at 2.198, 2 Ta at 2.231", "bader_charge_e": -2.0}]}, "run_times": ["r²SCAN relaxation of the perfect crystal, in the DFT code (2 atoms): 20 s on 8 vCPUs (AMD EPYC).", "a search of paths of slip on the learned potential PET-MAD (16 atoms): 33 s on 16 vCPUs (Intel Xeon).", "r²SCAN single points of the perfect crystal, in the DFT code (28 atoms): 384 s on 8 vCPUs (Intel Xeon).", "r²SCAN relaxations and single points along a slip, in the DFT code, 7 runs (28 atoms): 222 to 752 s each on 16 vCPUs (AMD EPYC, AMD EPYC 9755).", "PBEsol search for the perfect crystal's volume, in the DFT code (2 atoms): 11 s on 8 vCPUs (AMD EPYC 9755).", "PBEsol single points on r²SCAN's structures, in the DFT code (28 atoms): 229 s on 16 vCPUs (Intel Xeon).", "RPBE search for the perfect crystal's volume, in the DFT code (2 atoms): 12 s on 8 vCPUs (AMD EPYC 9755).", "RPBE single points on r²SCAN's structures, in the DFT code (28 atoms): 166 s on 16 vCPUs (AMD EPYC 9755).", "LDA search for the perfect crystal's volume, in the DFT code (2 atoms): 14 s on 8 vCPUs (AMD EPYC 9755).", "LDA single points on r²SCAN's structures, in the DFT code (28 atoms): 246 s on 16 vCPUs (Intel Xeon 6975P-C)."]}